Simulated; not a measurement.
{"title": "Fe dissolved in TaB₂", "series": ["Fe in conducting borides, oxides and phosphides, between the sites", "Fe in conducting borides, oxides and phosphides, on a metal's site", "Fe in conducting borides, oxides and phosphides, on a non-metal's site", "Guests in TaB₂, between the sites", "Guests in TaB₂, on the B site", "Guests in TaB₂, on the Ta site"], "method": "Plane-wave PAW DFT in our DFT code, in a neutral periodic cell of the ideal crystal, of fixed size, at 0 K, with no zero-point energy or spin–orbit coupling. The learned potential PET-OMat-S 1.0 proposed starting structures, and gives none of the values. r²SCAN relaxed them with quicker settings: a 2×2×2 k-mesh, a smearing of 0.2 eV, coarser grids, larger cores for a host's late metals, and plane waves that fade out around 390 eV. r²SCAN's energies are single points at those structures, on a 6×6×5 mesh (interpolated from a coarser one) with that cutoff at 510 eV and a search for lower electronic and magnetic states, and are extrapolated from a smearing of 0.1 eV to none. PBEsol, RPBE and optB86b-vdW gave single points on the coarse mesh, with spin only where r²SCAN has moments and with those structures stretched to each one's own lattice, and take r²SCAN's correction for the mesh. Tantalum has 13 valence electrons.", "definitions": "A solution energy is that of putting one guest atom in the crystal, and is positive where that costs energy. The guest comes from body-centred cubic Fe, whose atoms' moments, in μB, are 2.6 in r²SCAN, 2.1 in PBEsol, 2.2 in RPBE and 2.1 in optB86b-vdW. A removed host atom joins its own pure element (body-centred cubic Ta; α-rhombohedral B), so energies for different sites aren't for one equilibrium. A relaxation volume is by how much the defect would swell the crystal at a fixed shape (which the bulk modulus also assumes), from the cell's pressure. The strain energy is roughly what that swelling would take off the solution energy, and hasn't been taken off.", "known_errors": "These solution energies haven't been checked against measurements. In tests, a final mesh 1.6 times as dense moved 9 solution energies by 0.03 eV on average (0.9% of their size, and 0.06 eV at most). Cells of twice the size moved 15 solution energies by 0.05 eV on average (1.4% of their size, and 0.19 eV at most). VASP in our DFT code's place moved 9 solution energies by 0.01 eV on average (0.3% of their size, and 0.03 eV at most).", "host": {"name": "TaB₂", "structure": "AlB₂ type", "space_group": "P6/mmm (191)", "r²SCAN lattice constants, Å": [3.09, 3.09, 3.304], "r²SCAN bulk modulus, GPa": 315, "supercell": "192 sites, at least 12.36 Å from their images", "formation energy, eV per atom": {"r²SCAN": -0.68, "PBEsol": -0.71, "RPBE": -0.63, "optB86b-vdW": -0.66}, "r²SCAN mean Bader charges, e": {"Ta": 1.52, "B": -0.76}}, "sites": {"on the Ta site": {"solution energy, eV": {"against pure Ta": {"r²SCAN": 1.53, "PBEsol": 1.2, "RPBE": 1.0, "optB86b-vdW": 1.06}}, "agreement": "r²SCAN, PBEsol, RPBE and optB86b-vdW put it from 1.00 to 1.53 eV, a spread of 35% of r²SCAN's value.", "in r²SCAN": {"guest's nearest atoms' distances, Å": {"B": [2.07, 2.07, 2.07, 2.07, 2.07, 2.07]}, "guest's Bader charge, e": 0.52, "guest's Bader volume, Å³": 9.5, "guest's moment, μB": 1.7, "relaxation volume, Å³": -1.0, "guest's moment in the other methods, μB": {"PBEsol": 0.0, "RPBE": 0.0, "optB86b-vdW": 0.0}, "those distances in the perfect crystal, Å": {"B": [2.43, 2.43, 2.43, 2.43, 2.43, 2.43, 2.43, 2.43, 2.43, 2.43, 2.43, 2.43], "Ta": [3.09, 3.09, 3.09, 3.09, 3.09, 3.09]}, "guest's distance from the site, Å": 0.62, "largest move of a host atom, Å": 0.05, "strain energy of the fixed cell, eV": 0.0, "atoms around the guest (x y z from it, Å)": "B 0.00 -1.78 1.05; B 0.00 1.78 1.05; B -1.55 -0.89 1.05; B -1.55 0.89 1.05; B 1.55 -0.89 1.05; B 1.55 0.89 1.05; Ta 0.00 0.00 2.73; B 0.00 -1.75 -2.25; B -1.51 -0.87 -2.25; B 0.00 1.75 -2.25; B 1.52 -0.87 -2.25; B -1.51 0.88 -2.25; B 1.52 0.88 -2.25; Ta -1.54 -2.66 -0.64; Ta 1.54 -2.66 -0.64; Ta -1.54 2.66 -0.64; Ta 1.54 2.66 -0.64; Ta -3.08 0.00 -0.64; Ta 3.08 0.00 -0.64"}}, "on the B site": {"solution energy, eV": {"against pure B": {"r²SCAN": 0.53, "PBEsol": 0.14, "RPBE": 0.18, "optB86b-vdW": 0.11}}, "agreement": "r²SCAN, PBEsol, RPBE and optB86b-vdW put it from 0.11 to 0.53 eV, a spread of 79% of r²SCAN's value.", "in r²SCAN": {"guest's nearest atoms' distances, Å": {"B": [1.88, 1.88, 1.89]}, "guest's Bader charge, e": -0.78, "guest's Bader volume, Å³": 10.5, "guest's moment, μB": 0.0, "relaxation volume, Å³": 7.4, "those distances in the perfect crystal, Å": {"B": [1.78, 1.78, 1.78]}, "guest's distance from the site, Å": 0.01, "largest move of a host atom, Å": 0.1, "strain energy of the fixed cell, eV": 0.03, "atoms around the guest (x y z from it, Å)": "B 1.63 0.94 0.00; B -1.63 0.94 0.00; B 0.00 -1.89 0.00; Ta 0.00 1.81 1.72; Ta 0.00 1.81 -1.72; Ta 1.57 -0.92 1.71; Ta -1.57 -0.92 1.71; Ta -1.57 -0.92 -1.71; Ta 1.57 -0.92 -1.71; B -1.57 2.69 0.00; B 1.57 2.69 0.00; B -3.12 0.00 0.00; B 3.12 0.00 0.00; B -1.55 -2.71 0.00; B 1.55 -2.71 0.00; B 0.00 -0.01 3.31; B 0.00 -0.01 -3.31"}}, "added, as an interstitial": {"solution energy, eV": {"r²SCAN": 4.83, "PBEsol": 4.43, "RPBE": 4.23, "optB86b-vdW": 4.25}, "agreement": "r²SCAN, PBEsol, RPBE and optB86b-vdW put it from 4.23 to 4.83 eV, a spread of 12% of r²SCAN's value.", "in r²SCAN": {"form": "The guest is on a site of B, 0.1 Å from its centre. Empty or shared site: B (1.7 Å from the guest). An atom of B (1.9 Å from the guest) lies off the sites, 1.53 Å from an atom of B. An atom of B (1.9 Å from the guest) lies off the sites, 1.53 Å from an atom of B.", "guest's nearest atoms' distances, Å": {"B": [1.9, 1.9, 1.93, 1.93]}, "guest's moment, μB": 0.0, "relaxation volume, Å³": 17.5, "atoms around the guest (x y z from it, Å)": "B 1.60 1.02 0.00; B -1.60 1.02 0.00; B 0.00 -1.78 -0.77; B 0.00 -1.78 0.77; Ta 0.00 1.90 -1.73; Ta 0.00 1.90 1.73; Ta 1.63 -0.77 1.83; Ta 1.63 -0.77 -1.83; Ta -1.63 -0.78 1.83; Ta -1.63 -0.77 -1.83; B 1.42 -2.55 0.00; B -1.42 -2.55 0.00; B -3.10 0.10 0.00; B 3.10 0.10 0.00; B -1.56 2.78 0.00; B 1.56 2.78 0.00; B 0.00 0.10 -3.35; B 0.00 0.10 3.35; B -3.03 -1.68 0.00; B 3.03 -1.68 0.00", "strain energy of the fixed cell, eV": 0.17}}}, "notes_on_the_results": {"doubts": ["In r²SCAN this ideal crystal would gain by forming vacancies at any chemical potentials, so a real one probably differs from it, and nothing is given for an equilibrium."]}, "run_times": ["r²SCAN relaxation of the perfect supercell, in our DFT code (192 atoms): 106 s on 16 vCPUs (AMD EPYC).", "r²SCAN single points at the full cutoff, on the fine mesh with a search for lower electronic states, and on the coarse mesh, in our DFT code (192 atoms): 497 s on 32 vCPUs (AMD EPYC).", "single points in PBEsol, RPBE, optB86b-vdW, in our DFT code (192 atoms): 347 s on 8 vCPUs (AMD EPYC).", "relaxations of a reference crystal or molecule in each functional, in our DFT code, 8 runs (1 to 36 atoms): 5 to 52 s each on 8 vCPUs (AMD EPYC).", "a search for single sites' forms with the learned potential PET-OMat-S 1.0, which only proposes structures, 2 runs (192 atoms): 121 to 279 s each on 4 vCPUs (AMD EPYC).", "r²SCAN relaxations of one site, in our DFT code, 2 runs (192 atoms): 344 to 1,492 s each on 8 vCPUs (AMD EPYC 9755).", "r²SCAN single points at the full cutoff, on the fine mesh with a search for lower electronic states, and on the coarse mesh, in our DFT code, 6 runs (192 to 193 atoms): 41 to 58 s each on one H100.", "single points in PBEsol, RPBE, optB86b-vdW, in our DFT code, 3 runs (192 to 193 atoms): 17 to 33 s each on one H100.", "a search for forms and paths with the learned potential PET-OMat-S 1.0, which only proposes structures (193 atoms): 2,224 s on 8 vCPUs (Intel Xeon).", "a stretch of the search for the lowest path, which is many r²SCAN relaxations and elastic bands, in our DFT code (193 atoms): 575 s on one H100."]}